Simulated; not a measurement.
{"material": "P-3m1 Ta₂C(0001) on Fm-3m Be₂C(111)", "family": "metals on semiconductors and insulators", "design": {"substrate": "Be2C", "film": "Ta2C", "fit": 1}, "method": "One abrupt interface between two stoichiometric slabs in vacuum, at 0 K, with the film strained to the substrate. Indices are on the axes of each space group's standard setting. Each crystal was relaxed beforehand in r²SCAN+rVV10 in VASP. The learned potential PET-MAD ranked its faces and endings, and with D3 chose the arrangement, and but for magnetic metals and some other magnets set the film's thinning and inner displacements and each slab's far face, which DFT holds as they are. r²SCAN+rVV10 in our DFT code (PAW, 480 eV, dipole correction) relaxed up to 6 Å on each side of the interface, and the same atoms of each slab alone, for up to three pairs of endings. The values are those of the pair with the highest work of separation less the cost of its two cuts, which is the potential's less what the bare slabs gain in DFT. Band edges are those of the unstrained bulk crystals in HSE06, plus any spin–orbit shift from r²SCAN in VASP, lined up by the atoms' potentials in each slab's middle, and followed to the interface along any field there.", "check_against_measurements": {"summary": "The barriers were compared with published measurements on 249 pairs, whatever face was measured and with a pair's two barriers related by its measured gap, and were 0.45 eV off for electrons and 0.53 for holes (root mean square), with the largest misses on wide gaps. Their differences between two substrates under one metal beat predicting none, though for electrons only narrowly without the gaps of over 5 eV, but those between two metals on one substrate didn't: they were 0.44 eV off against 0.38, though 70% of those measured at 0.2 eV or more had the right sign. The works were compared with those of 62 pairs, mostly from liquid drops on ceramics or glass and then raised by 28% (the median by which the solid metals' calculated surface energies exceed their liquids' measured surface tensions), and were 0.76 J/m² too high on average, most of all on nitrides, SiC and diamond, and their differences were worse than predicting none (1.04 against 0.54 J/m²). The dipole is unchecked. Where two metals' barriers were calculated to differ by 0.65 eV or more, the measured difference was typically a third of that, so a ranking of metals is the calculation's, and may not hold in real contacts. The 25 electron barriers that were calculated at 0.6 eV or less, with 1.5 eV or more for holes, were 0.5 eV too low on average. About a fifth of the library was added after this comparison: most of its magnets, ordered alloys and semimetals, every crystal of over 24 atoms, and those with Pr, Nd or a noble gas. Eleven electron barriers with those metals, seven of them Cr's, were then 0.77 eV off, or 0.43 without Cr on BN, which was 2.2 eV too low. Three more were stopped unfinished.", "properties": {"electron barrier": {"bar": "missed, with an error in a change of substrate of 0.63 eV, against a bar of 0.40 and 1.31 for predicting no change", "least_change_taken_as_resolved": "0.65 eV"}, "hole barrier": {"bar": "missed, with an error in a change of substrate of 0.80 eV, against a bar of 0.40 and 1.71 for predicting no change", "least_change_taken_as_resolved": "0.8 eV"}}, "failed": {"a barrier's change between two metals on one substrate": "an error of 0.44 eV, against a bar of 0.40 and 0.38 for predicting no change", "work of separation": "an error in a change of 1.04 J/m², against a bar of 0.45 and 0.54 for predicting no change"}}, "known_limit": "Against measurements of liquid metals on crystals with a gap, this method's works of separation did worse than predicting no change. They are those of ideal, clean faces, and can be many times the measured ones, above all on diamond, SiC and nitrides. Our DFT code often warns that a k-mesh, which is shifted off Γ, lacks the crystal's symmetry. For 107 bulk crystals with that warning, the HSE06 gaps were within 0.1 eV of VASP's. Its effect on the slabs is untested.", "warnings": ["Nothing tests how far the two crystals would react in time, or whether this interface could be grown. Other faces, endings or oxygen contents can give very different values."], "substrate": {"formula": "Be2C", "space_group": "Fm-3m", "lattice_lengths_A": [4.325, 4.325, 4.325], "face": "(111)", "cells_in_the_ending": 1, "outer_planes_before_relaxing": "Be, C at 0.6 Å, Be at 1.2 Å, Be at 2.5 Å", "on_the_relaxed_bare_face": "each element's outermost atom lies at a depth of 0.0 Å for Be and 0.5 Å for C", "hse06_gap_eV": 1.91, "r2scan_rvv10_gap_without_spin_orbit_coupling_eV": 1.5, "spin_orbit_coupling_included": false, "bare_ionisation_energy_eV": 3.95, "bare_electron_affinity_eV": 2.04}, "film": {"formula": "Ta2C", "space_group": "P-3m1", "lattice_lengths_A": [3.103, 3.103, 4.935], "face": "(0001)", "cells_in_the_ending": 1, "outer_planes_before_relaxing": "Ta, C at 1.3 Å, Ta at 2.5 Å", "on_the_relaxed_bare_face": "each element's outermost atom lies at a depth of 0.0 Å for Ta and 1.2 Å for C", "note": "The lattice lengths are the unstrained crystal's, and the bare levels the strained film's.", "bare_work_function_eV": 5.06}, "fit": "1 cell of Ta₂C(0001) on 1 of Be₂C(111), with [1-210] along [10-1], in 8.1 Å² and 33 atoms; the film is strained by −1.4% and −1.4% in the plane and +1.1% along its normal", "values": {"electron_barrier_eV": 1.23, "hole_barrier_eV": 0.68, "work_of_separation_J_per_m2": 4.58, "shortest_distance_across_A": 2.42, "interface_dipole_eV": 1.79}, "standard_errors": {}, "definitions": {"electron_barrier_eV": "The substrate's conduction edge less the Fermi level.", "hole_barrier_eV": "The Fermi level less the substrate's valence edge.", "work_of_separation_J_per_m2": "The energy to part the interface into two relaxed slabs, with the film still strained.", "shortest_distance_across_A": "The shortest distance between an atom of the substrate and one of the film.", "interface_dipole_eV": "How far joining raises the film's levels against the substrate's, from where a common vacuum level puts them."}, "search": ["the learned potential PET-MAD, with D3's dispersion, relaxed 32 placings, and has a work of separation of 5.26 J/m² for this one", "Be₂C ends, before relaxing and in one cell of its face, in Be, C at 0.6 Å, Be at 1.2 Å, Be at 2.5 Å", "Ta₂C ends, before relaxing and in one cell of its face, in Ta, C at 1.3 Å, Ta at 2.5 Å"], "other_endings": [], "bonding": "shortest distance across 2.42 Å (Ta–C, the film's atom first); contacts within 1.17 times their covalent radii and 0.7 Å of both atoms' shortest: Ta–C 12.3 per nm² at 2.42 Å, Ta–Be 37.0 per nm² at 2.57 Å", "structure": {"cell_A": [[3.058, 0.0, 0.0], [-1.529, 2.649, 0.0], [0.0, 0.0, 46.08]], "symbols": "Be C Be Be C Be Be C Be Be C Be Be C Be Be C Be Be C Be Be C Be Ta C Ta Ta C Ta Ta C Ta", "substrate_atoms": 24, "positions_from_the_learned_potential_A": [[1.53, 0.88, 6.65], [0.0, 1.77, 7.12], [0.0, 0.0, 7.74], [0.0, 1.77, 9.0], [0.0, 0.0, 9.64], [1.53, 0.88, 10.24], [-0.0, 0.0, 11.49], [1.53, 0.88, 12.11], [0.0, 1.77, 12.73], [1.53, 0.88, 13.98], [0.0, 1.77, 14.61], [-0.0, 0.0, 15.23], [0.0, 1.77, 16.48], [-0.0, 0.0, 17.1], [1.53, 0.88, 17.73], [-0.0, 0.0, 18.98], [1.53, 0.88, 19.6], [0.0, 1.77, 20.23], [1.53, 0.88, 21.46], [-0.0, 1.76, 22.08], [1.53, 2.65, 22.7], [-0.0, 1.77, 23.93], [3.06, 0.0, 24.56], [1.53, 0.88, 25.11], [1.52, 0.89, 39.43], [-0.01, 1.78, 38.14], [3.05, 0.01, 36.87], [1.52, 0.89, 34.44], [-0.0, 1.77, 33.17], [3.05, 0.0, 31.9], [1.53, 0.88, 29.48], [-0.0, 1.77, 28.22], [3.06, 0.0, 26.93]], "relaxed_positions_A": [[1.53, 0.88, 6.65], [0.0, 1.77, 7.12], [0.0, 0.0, 7.74], [0.0, 1.77, 9.0], [0.0, 0.0, 9.64], [1.53, 0.88, 10.24], [0.0, 0.0, 11.49], [1.53, 0.88, 12.11], [0.0, 1.77, 12.73], [1.53, 0.88, 13.98], [0.0, 1.77, 14.61], [0.0, 0.0, 15.23], [0.0, 1.77, 16.48], [0.0, 0.0, 17.1], [1.53, 0.88, 17.73], [0.0, 0.0, 18.98], [1.53, 0.88, 19.6], [0.0, 1.77, 20.23], [1.53, 0.88, 21.47], [-0.0, 1.77, 22.09], [1.53, 2.65, 22.71], [-0.0, 1.77, 23.97], [3.06, 0.0, 24.6], [1.53, 0.88, 25.15], [1.53, 0.88, 39.54], [0.0, 1.77, 38.26], [3.06, 0.0, 36.98], [1.54, 0.88, 34.56], [0.01, 1.76, 33.28], [3.06, -0.0, 32.01], [1.52, 0.89, 29.55], [-0.0, 1.77, 28.31], [3.06, -0.0, 27.02]], "largest_force_eV_per_A": 0.05}, "run_times": ["structure search with the learned potential PET-MAD and D3 (33 atoms): 131 s on 16 vCPUs (AMD EPYC).", "r²SCAN+rVV10 potentials and edges of a bulk crystal in our DFT code (3 atoms): 4 s on 16 vCPUs (AMD EPYC).", "HSE06 band edges of a bulk crystal in our DFT code (3 atoms): 5 s on 16 vCPUs (AMD EPYC).", "r²SCAN+rVV10 relaxation of a slab in our DFT code, 3 runs (9 to 33 atoms): 16 to 34 s each on 16 vCPUs (AMD EPYC).", "r²SCAN+rVV10 single point of a slab in our DFT code, 3 runs (9 to 33 atoms): 14 to 32 s each on 16 vCPUs (AMD EPYC, Intel Xeon)."]}